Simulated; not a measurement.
{"reaction": "NiCl2 + In(CH3)3 → Ni(CH3)Cl + In(CH3)2Cl", "what": "Exchange of ligands in the gas: Cl on Ni changes places with CH3 on the In of In(CH3)3.", "about": "One reaction of two uncharged molecules in the gas. The first is a precursor for atomic layer or chemical vapour deposition, a fragment of one or the product of its earlier exchanges, and the other a co-reactant, etchant, by-product or radical that it may meet. Such reactions run where doses overlap, and are only analogues of those on a surface. The reaction was listed by rule, so the same pair may react faster in another way, and its molecules may never have been made. Each is taken as a monomer, though some, such as BH3 and many of Al's, dimerise. Formulas show which atoms are joined, and no multiple bonds.", "method": {"program": "PySCF 2.15.1, in Gaussian basis sets with density fitting. Elements beyond Kr have scalar-relativistic core potentials, and lighter ones no relativity.", "search": "The learned potential OrbMol-v2 searched each molecule's shapes, conformers and spins. It sought the path from random guesses with the bonds half made, and by drawing the free molecules together, and followed each saddle down on both sides. Isomers of one complex are taken to interconvert freely.", "structures": "The lowest few forms of each molecule and the lowest path's saddles were relaxed in ωB97X-D3(BJ), in def2-TZVP with def2-SVP on C and H. So were that path's intermediates, and the reactants' complex and the deepest one where the potential binds them by over 34 kJ/mol, in one whole spin. That functional also gave the harmonic vibrations (by finite differences), the dipoles, the Mayer bond orders and the Hirshfeld charges, whose free atoms are spherical, spin-restricted Hartree–Fock ones.", "energies": "Single points on those structures in def2-TZVPD, with no counterpoise correction. ωB97M-V is the main method, and each molecule has the spin that is lowest in it. Open shells are unrestricted, and so is a singlet saddle, pair's complex or molecule with a partly filled d shell, where ωB97X-D3(BJ) finds that lower. Those states were tested for stability only in that functional, from which the others start. The d⁰ molecules of Cr, Ru and Os were tested too, unless a doubt says otherwise, but are taken as open shells only where all four functionals prefer that by 8 kJ/mol or more, since exact exchange favours it. Other singlet molecules are restricted and untested. r²SCAN has no exact exchange, and usually puts barriers too low. Spin–orbit coupling is left out, but for the levels of free O, OH and halogen atoms, which are from separate first-order PBE0 runs in our DFT code.", "CCSD(T)": "On restricted Hartree–Fock orbitals with a frozen core, in def2-TZVPP, plus MP2's change on going to def2-QZVPP. It isn't extrapolated to a complete basis. Transition metals' outer s and p shells, and the d shells of Ga to Br and In to I, are correlated in these valence bases with no counterpoise correction, which overbinds their saddles and complexes (by up to 26 kJ/mol, or 39%, in a few tests in MP2).", "thermal_terms": "Ideal gases at 1 bar, of rigid rotors with unscaled harmonic vibrations, each in one conformer. The entropy of modes under about 100 cm⁻¹ is damped by Grimme's formula. All the methods share these terms.", "rates": "Transition-state theory from the free reactants over each saddle, with Eckart's tunnelling. That is in series with their meeting, as hard spheres 5 Å across, and with the products' parting, by detailed balance with such a meeting (or for a single product, with its falling apart at kT/h). They're forward rates, in the limit of high pressure, with any complex in a steady state. An error of 10 kJ/mol changes one eightfold at 300 °C. The shared entropies' error can be tenfold too, and isn't in the spread."}, "known_errors": ["Against measurements on small molecules, ωB97M-V missed three of our five marks. Its reaction enthalpies are off by 7 kJ/mol on average (8%) in 27 cases with no transition metal, which passed, and by 20 (24%) in 14 with one, which missed. Its 16 rates of abstraction are off threefold on average, which passed. Its 12 other rates are off twentyfold, and their changes between like cases by 106%, which missed. The worst are its only two of transition metals: Ti(NMe2)4 with NH3 is ten million times too slow, for no known reason, and Fe(CO)4 with H2, which changes spin, 20,000 times too fast. Its 20 activation energies are off by 7 kJ/mol (42%), which missed. In that order CCSD(T), which lacks that Ti case, is off by 6%, 16%, elevenfold, eightfold and 21%. Four more cases have no calculated rate. Nearly all the rates are of silanes and germanes, and none is of Mo, W, Ru, Rh or Ir, nor of an exchange between centres, a silylation, an addition to an oxo or a transfer of O.", "In 47 random cases with a rate, most of them small, a separate search from other random starts gave one over ten times higher in 1 (2%), by 300,000 times, and over ten times lower in 2.", "DFT refines only the potential's lowest saddle for a stage, unless that fails. "], "molecules": {"NiCl2": {"spin": "triplet", "reacting_bonds": ["Ni–Cl 2.07 Å, order 1.15"], "charges_e": ["Ni +0.41"], "dipole_D": 0.01, "symmetry_number": 2}, "In(CH3)3": {"spin": "singlet", "reacting_bonds": ["In–C 2.15 Å, order 1.03"], "charges_e": ["In +0.60"], "dipole_D": 0.01, "symmetry_number": 6}, "Ni(CH3)Cl": {"spin": "triplet", "other_spins_over_it_kJ_mol": {"singlet, as one determinant that mixes spins (⟨S²⟩ is 0.72 in ωB97M-V), so the pure spin's gap can be twice this": {"ωB97M-V": 41.3, "PW6B95-D3(BJ)": 36.0, "PBE0-D3(BJ)": 41.9, "r²SCAN-D4": 31.2}}, "reacting_bonds": ["Ni–C 1.92 Å, order 1.07"], "charges_e": ["Ni +0.45"], "dipole_D": 3.09, "symmetry_number": 1}, "In(CH3)2Cl": {"spin": "singlet", "reacting_bonds": ["In–Cl 2.36 Å, order 0.92"], "charges_e": ["In +0.62"], "dipole_D": 3.84, "symmetry_number": 2}}, "reaction_enthalpy_at_298_K_kJ_mol": {"ωB97M-V": -4.4, "PW6B95-D3(BJ)": -4.8, "PBE0-D3(BJ)": -6.6, "r²SCAN-D4": -0.4, "CCSD(T)": -2.0, "range": "6.2 kJ/mol, of values near zero", "signs": "too near zero to tell"}, "of_which_zero_point_kJ_mol": 0.4, "reaction_entropy_at_298_K_J_mol_K": 15.2, "ωB97M-V_reaction_free_energy_at_1_bar_kJ_mol": {"100 °C": -10.4, "200 °C": -12.3, "300 °C": -14.2, "400 °C": -16.1}, "paths": [{"whole_spin": "triplet", "tries": 64, "path": "The lowest found. A lower one may exist.", "stages": [{"no_barrier": "On the potential the free reactants can fall together into an intermediate with both the old and the new bonds with no barrier. ωB97X-D3(BJ) single points at 26 places on that approach, from +2 to -143 kJ/mol over those molecules in their lowest spins, show none over 4 kJ/mol, though one between two of them wouldn't show, and that functional and basis tend to bind more than ωB97M-V does."}, {"no_barrier": "On the potential the free products can fall together into an intermediate with both the old and the new bonds with no barrier. ωB97X-D3(BJ) single points at 19 places on that approach, from +6 to -139 kJ/mol over those molecules in their lowest spins, show none over 4 kJ/mol, though one between two of them wouldn't show, and that functional and basis tend to bind more than ωB97M-V does."}], "lowest_complexes_found": [{"what": "the products' complex", "enthalpy_over_the_free_reactants_at_298_K_kJ_mol": {"ωB97M-V": -151.3, "PW6B95-D3(BJ)": -151.3, "PBE0-D3(BJ)": -153.3, "r²SCAN-D4": -155.8, "range": "4.5 kJ/mol, 3% of their mean size", "signs": "agree"}, "entropy_at_298_K_J_mol_K": -157.0, "parting": ["Ni–Cl 2.27 Å, order 0.60", "In–C 4.60 Å, order 0.00"], "forming": ["Ni–C 1.94 Å, order 1.04", "In–Cl 2.56 Å, order 0.42"], "other_bonds_between_the_two": ["Cl–In 2.57 Å, order 0.42"], "charge_on_the_first_reactants_atoms_e": -0.1, "spin_on_them": 1.78}, {"what": "an intermediate with both the old and the new bonds", "enthalpy_over_the_free_reactants_at_298_K_kJ_mol": {"ωB97M-V": -109.0, "PW6B95-D3(BJ)": -110.0, "PBE0-D3(BJ)": -111.9, "r²SCAN-D4": -120.0, "range": "11.0 kJ/mol, 10% of their mean size", "signs": "agree"}, "entropy_at_298_K_J_mol_K": -158.6, "parting": ["Ni–Cl 2.24 Å, order 0.71", "In–C 2.50 Å, order 0.30"], "forming": ["Ni–C 2.03 Å, order 0.79", "In–Cl 2.58 Å, order 0.36"], "charge_on_the_first_reactants_atoms_e": -0.18, "spin_on_them": 1.86}]}], "rates": {"no_saddle": "The methods enter only by the reaction's free energy, so their agreement says nothing of the rate's error.", "°C": [100, 200, 300, 400], "log10_rate_constant_cm3_per_molecule_and_s": {"ωB97M-V": [-9.6, -9.6, -9.5, -9.5], "PW6B95-D3(BJ)": [-9.6, -9.5, -9.5, -9.5], "PBE0-D3(BJ)": [-9.6, -9.5, -9.5, -9.5], "r²SCAN-D4": [-9.6, -9.6, -9.5, -9.5], "CCSD(T)": [-9.6, -9.6, -9.5, -9.5], "range": [0.0, 0.1, 0.0, 0.0]}, "ωB97M-V_log10_chance_per_collision": [0.0, 0.0, 0.0, 0.0], "ωB97M-V_limited_at_300_°C_by": "the reactants' meeting, so this is only a ceiling, and the need to line up can make the real rate far lower"}, "doubts": ["Some of these results are doubtful; see the notes after them."], "notes_on_the_results": {"doubts": ["At 100 °C and 1 bar a complex's free energy in ωB97M-V is 82 kJ/mol under both the free reactants' and the products'. So once collisions have cooled it the pair can be held there, and the products may come far more slowly than this rate, which counts only free reactants."]}, "run_times": ["search over shapes, conformers and spins, with the learned potential OrbMol-v2, 4 runs (3 to 13 atoms): 12 to 34 s each on 4 vCPUs (AMD EPYC, Intel Xeon).", "ωB97X-D3(BJ) relaxations and vibrations, and single points in four functionals, in PySCF, 2 runs (3 to 6 atoms): 515 to 596 s each on 16 vCPUs (AMD EPYC).", "ωB97X-D3(BJ) relaxations and vibrations, and single points in four functionals, in PySCF, 2 runs (10 to 13 atoms): 224 to 356 s each on 4 vCPUs (AMD EPYC).", "search for a reaction's path, with the learned potential OrbMol-v2 (16 atoms): 489 s on 16 vCPUs (AMD EPYC).", "ωB97X-D3(BJ) single points along a path, in PySCF, 2 runs (16 atoms): 6,057 to 7,834 s each on 8 vCPUs (AMD EPYC, Intel Xeon).", "ωB97X-D3(BJ) relaxation of a complex, its vibrations, and single points in four functionals, in PySCF, 2 runs (16 atoms): 3,010 to 3,501 s each on 8 vCPUs (AMD EPYC, Intel Xeon).", "CCSD(T) in a triple-zeta basis, and MP2 in that and a quadruple-zeta one, in PySCF, 4 runs (3 to 13 atoms): 387 to 850 s each on 8 vCPUs (AMD EPYC, Intel Xeon)."]}